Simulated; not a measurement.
{"reaction": "MoO2Cl2 + C6H5OH → MoO2(OC6H5)Cl + HCl", "site": "C6H5OH stands for a phenolic hydroxyl. The surface is an oxidised carbon mask, or a resist.", "what": "Exchange. It breaks Mo–Cl and H–O, and makes Mo–O and H–Cl.", "about": "In area-selective deposition, unwanted growth often starts at a few sites or flaws of the surface that should stay bare. This is one first reaction at such a site, of a precursor, a fragment of one, an inhibitor, a co-reactant or a by-product. The second reactant is a small molecule that stands for one site of a surface, and its other groups only cap the bonds that would go on into the solid. It's free in the gas, so it lacks the solid's stiffness, crowding and neighbouring sites, and a cap that bends round and binds can set a value or a trend. Each molecule is taken as a monomer, though some dimerise, as many of Al's do. The entropies and rates are those of two free molecules, so they don't give a chance of sticking to a surface. The reaction was listed by rule, so the same pair may react faster in another way, and its molecules may never have been made. A complex may be held by a cap, and needn't be the lowest. Formulas show which atoms were joined at the start, and no multiple bonds.", "method": {"program": "PySCF 2.15.1, in Gaussian basis sets with density fitting. Elements beyond Kr have scalar-relativistic core potentials, and lighter ones no relativity.", "search": "The learned potential OrbMol-v2 searched each molecule's shapes, conformers and spins. It sought the path from random guesses with the bonds half made, and by drawing the free molecules together, and followed each saddle down on both sides. Isomers of one complex are taken to interconvert freely.", "structures": "The lowest few forms of each molecule and the lowest path's saddles were relaxed in ωB97X-D3(BJ), in def2-TZVP with def2-SVP on C and H. So were that path's intermediates, and the reactants' complex and the deepest one where the potential binds them by over 34 kJ/mol, in one whole spin. That functional also gave the harmonic vibrations (by finite differences), the dipoles, the Mayer bond orders and the Hirshfeld charges, whose free atoms are spherical, spin-restricted Hartree–Fock ones.", "energies": "Single points on those structures in def2-TZVPD, with no counterpoise correction. ωB97M-V is the main method, and each molecule has the spin that is lowest in it. Open shells are unrestricted, and so is a singlet saddle, pair's complex or molecule with a partly filled d shell, where ωB97X-D3(BJ) finds that lower. Those states were tested for stability only in that functional, from which the others start. The d⁰ molecules of Cr, Ru and Os were tested too, unless a doubt says otherwise, but are taken as open shells only where all four functionals prefer that by 8 kJ/mol or more, since exact exchange favours it. Other singlet molecules are restricted and untested. r²SCAN has no exact exchange, and usually puts barriers too low. Spin–orbit coupling is left out, but for the levels of free O, OH and halogen atoms, which are from separate first-order PBE0 runs in our DFT code.", "CCSD(T)": "On restricted Hartree–Fock orbitals with a frozen core, in def2-TZVPP, plus MP2's change on going to def2-QZVPP. It isn't extrapolated to a complete basis. Transition metals' outer s and p shells, and the d shells of Ga to Br and In to I, are correlated in these valence bases with no counterpoise correction, which overbinds their saddles and complexes (by up to 26 kJ/mol, or 39%, in a few tests in MP2).", "thermal_terms": "Ideal gases at 1 bar, of rigid rotors with unscaled harmonic vibrations, each in one conformer. The entropy of modes under about 100 cm⁻¹ is damped by Grimme's formula. All the methods share these terms.", "rates": "Transition-state theory from the free reactants over each saddle, with Eckart's tunnelling. That is in series with their meeting, as hard spheres 5 Å across, and with the products' parting, by detailed balance with such a meeting (or for a single product, with its falling apart at kT/h). They're forward rates, in the limit of high pressure, with any complex in a steady state. An error of 10 kJ/mol changes one eightfold at 300 °C. The shared entropies' error can be tenfold too, and isn't in the spread."}, "known_errors": ["Against measurements on small molecules, ωB97M-V missed three of our five marks. Its reaction enthalpies are off by 7 kJ/mol on average (8%) in 27 cases with no transition metal, which passed, and by 20 (24%) in 14 with one, which missed. Its 16 rates of abstraction are off threefold on average, which passed. Its 12 other rates are off twentyfold, and their changes between like cases by 106%, which missed. The worst are its only two of transition metals: Ti(NMe2)4 with NH3 is ten million times too slow, for no known reason, and Fe(CO)4 with H2, which changes spin, 20,000 times too fast. Its 20 activation energies are off by 7 kJ/mol (42%), which missed. In that order CCSD(T), which lacks that Ti case, is off by 6%, 16%, elevenfold, eightfold and 21%. Four more cases have no calculated rate. Nearly all the rates are of silanes and germanes, and none is of Mo, W, Ru, Rh or Ir, nor of an exchange between centres, a silylation, an addition to an oxo or a transfer of O.", "In 47 random cases with a rate, most of them small, a separate search from other random starts gave one over ten times higher in 1 (2%), by 300,000 times, and over ten times lower in 2.", "DFT refines only the potential's lowest saddle for a stage, unless that fails. ", "No site's model was checked against a measurement on a surface. So a small difference between two sites may be chance."], "molecules": {"MoO2Cl2": {"spin": "singlet", "reacting_bonds": ["Mo–Cl 2.24 Å, order 1.00"], "charges_e": ["Mo +0.89"], "dipole_D": 1.02, "symmetry_number": 2}, "C6H5OH": {"spin": "singlet", "reacting_bonds": ["H–O 0.96 Å, order 0.96"], "dipole_D": 1.35, "symmetry_number": 1}, "MoO2(OC6H5)Cl": {"spin": "singlet", "reacting_bonds": ["Mo–O 1.86 Å, order 0.89"], "charges_e": ["Mo +0.94"], "dipole_D": 3.42, "symmetry_number": 1}, "HCl": {"spin": "singlet", "reacting_bonds": ["H–Cl 1.28 Å, order 0.99"], "dipole_D": 1.26, "symmetry_number": 1}}, "reaction_enthalpy_at_298_K_kJ_mol": {"ωB97M-V": 11.3, "PW6B95-D3(BJ)": 12.8, "PBE0-D3(BJ)": 14.3, "r²SCAN-D4": 11.4, "CCSD(T)": 9.8, "range": "4.5 kJ/mol, 38% of their mean size", "signs": "agree"}, "of_which_zero_point_kJ_mol": -12.1, "reaction_entropy_at_298_K_J_mol_K": -19.6, "ωB97M-V_reaction_free_energy_at_1_bar_kJ_mol": {"100 °C": 19.5, "200 °C": 22.6, "300 °C": 25.7, "400 °C": 29.0}, "paths": [{"whole_spin": "singlet", "tries": 160, "path": "The lowest found. A lower one may exist.", "stages": [{"saddle_between": "the reactants' complex and the products' complex, by descents on the potential, whose saddle is like this one", "imaginary_mode_cm-1": "732i", "enthalpy_over_the_free_reactants_at_298_K_kJ_mol": {"ωB97M-V": 40.8, "PW6B95-D3(BJ)": 43.9, "PBE0-D3(BJ)": 37.2, "r²SCAN-D4": 31.7, "range": "12.2 kJ/mol, 32% of their mean size", "signs": "agree"}, "of_which_zero_point_kJ_mol": -11.7, "entropy_at_298_K_J_mol_K": -173.8, "parting": ["Mo–Cl 2.72 Å, order 0.46", "H–O 1.29 Å, order 0.31"], "forming": ["Mo–O 2.00 Å, order 0.57", "H–Cl 1.47 Å, order 0.61"], "charge_on_the_first_reactants_atoms_e": -0.05, "structure_Å": "Mo 0.00 0.00 0.00; Cl -1.39 1.52 0.93; Cl -1.88 -1.81 0.77; O 0.85 0.93 -1.08; O 1.12 -0.48 1.12; O -0.35 -1.48 -1.31; H -1.18 -2.04 -0.50; C 0.46 -2.02 -2.29; C 1.84 -2.07 -2.12; H 2.29 -1.69 -1.20; C 2.63 -2.63 -3.13; H 3.71 -2.68 -3.00; C 2.04 -3.13 -4.29; H 2.66 -3.57 -5.07; C 0.65 -3.07 -4.44; H 0.18 -3.46 -5.35; C -0.15 -2.51 -3.45; H -1.24 -2.45 -3.55"}], "lowest_complexes_found": [{"what": "the reactants' complex", "enthalpy_over_the_free_reactants_at_298_K_kJ_mol": {"ωB97M-V": -33.7, "PW6B95-D3(BJ)": -30.2, "PBE0-D3(BJ)": -28.5, "r²SCAN-D4": -29.3, "range": "5.2 kJ/mol, 17% of their mean size", "signs": "agree"}, "entropy_at_298_K_J_mol_K": -162.9, "parting": ["Mo–Cl 2.29 Å, order 0.92", "H–O 0.97 Å, order 0.94"], "forming": ["Mo–O 2.50 Å, order 0.16", "H–Cl 2.66 Å, order 0.00"], "charge_on_the_first_reactants_atoms_e": -0.12}]}], "rates": {"°C": [100, 200, 300, 400], "log10_rate_constant_cm3_per_molecule_and_s": {"ωB97M-V": [-21.2, -20.0, -19.2, -18.6], "PW6B95-D3(BJ)": [-21.6, -20.3, -19.5, -18.8], "PBE0-D3(BJ)": [-20.7, -19.6, -18.9, -18.3], "r²SCAN-D4": [-19.9, -19.0, -18.3, -17.9], "range": [1.7, 1.3, 1.2, 0.9]}, "ωB97M-V_log10_chance_per_collision": [-11.6, -10.5, -9.7, -9.2], "ωB97M-V_limited_at_300_°C_by": "a saddle", "ωB97M-V_tunnelling_factor_at_the_highest_saddle": [1.4, 1.3, 1.2, 1.1]}, "run_times": ["search over shapes, conformers and spins, with the learned potential OrbMol-v2, 4 runs (2 to 16 atoms): 10 to 65 s each on 4 vCPUs (AMD EPYC).", "ωB97X-D3(BJ) relaxations and vibrations, and single points in four functionals, in PySCF, 2 runs (5 to 16 atoms): 182 to 2,287 s each on 8 vCPUs (Intel Xeon).", "ωB97X-D3(BJ) relaxations and vibrations, and single points in four functionals, in PySCF, 2 runs (2 to 13 atoms): 8 to 454 s each on 4 vCPUs (AMD EPYC, Intel Xeon).", "search for a reaction's path, with the learned potential OrbMol-v2, 2 runs (18 atoms): 385 to 591 s each on 16 vCPUs (AMD EPYC).", "ωB97X-D3(BJ) saddle search and vibrations, and single points in four functionals, in PySCF (18 atoms): 1,368 s on 16 vCPUs (AMD EPYC).", "ωB97X-D3(BJ) relaxation of a complex, its vibrations, and single points in four functionals, in PySCF (18 atoms): 1,347 s on 16 vCPUs (AMD EPYC).", "CCSD(T) in a triple-zeta basis, and MP2 in that and a quadruple-zeta one, in PySCF (5 atoms): 304 s on 8 vCPUs (AMD EPYC).", "CCSD(T) in a triple-zeta basis, and MP2 in that and a quadruple-zeta one, in PySCF (13 atoms): 643 s on 16 vCPUs (AMD EPYC).", "CCSD(T) in a triple-zeta basis, and MP2 in that and a quadruple-zeta one, in PySCF (16 atoms): 5,504 s on 32 vCPUs (AMD EPYC).", "CCSD(T) in a triple-zeta basis, and MP2 in that and a quadruple-zeta one, in PySCF (2 atoms): 4 s on 4 vCPUs (AMD EPYC)."]}